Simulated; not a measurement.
{"formula": "Fr2IrCl6", "space_group": "Fm-3m", "property": "a calculation that gave no result", "of": {"calculation": "the phonons' Boltzmann equation", "settings": {"functional": "r2SCAN", "temperature": 300, "grain": 100}}, "method": {"name": "the phonons' Boltzmann equation, for the crystal as relaxed in r²SCAN+rVV10", "program": "dft"}, "notes": ["The remaining notes are on the crystal's structure and ground state.", "Nearly all the compounds of Fr from which the hull is built are copies of like elements' compounds, so a missing competing phase is likelier than usual.", "The ground state's two gaps alone don't show whether spin–orbit coupling has inverted the bands.", "Without a U, the gap in r²SCAN+rVV10 of a compound with moments on an open d shell can be several times too narrow.", "The magnetic orders were compared without spin–orbit coupling, which is strong on Ir, and can change which is lowest.", "r²SCAN+rVV10 can choose the wrong magnetic order, or give one to a crystal that really has none."], "caution": "The crystal's structure or ground state is in some doubt; see the notes after the results.", "structure": {"cell": {"a": 10.288}, "sites": [["Fr", "8c", 0.25, 0.25, 0.25], ["Ir", "4a", 0, 0, 0], ["Cl", "24e", 0.2273, 0, 0]], "relaxed_in": "r²SCAN+rVV10", "starting_structure": "a guess, made by putting other elements into another crystal's structure, with its cell estimated from like compounds, by learned potentials and a fit to DFT's volumes"}, "ground_state": {"method": "r²SCAN+rVV10", "program": "dft", "energy_above_hull_meV_per_atom": 0, "magnetic_order": "antiferromagnetic", "kind_of_order_is_decided_in_this_method": false}, "notes_on_the_results": {"notes": ["It was stopped before it finished.", "The remaining notes are on the crystal's structure and ground state.", "The magnetic order is undecided, since the lowest states are too close to rank with confidence.", "In its magnetic order, a distortion strains the crystal by up to 2.6% and shifts atoms by up to 0.03 Å, which is averaged out in the structure that is given.", "Spin–orbit coupling takes the ground state's largest spin moment from 0.55 to 0.16 μB."]}, "run_times": {"this_calculation": ["Drawing of randomly displaced supercells: 1 s on 4 vCPUs (AMD EPYC).", "r²SCAN+rVV10 single point, with its SCF unconverged, 9 runs (spin-polarised): from 20 min (54 atoms, 16 k-points) to 6.7 h (54 atoms, 48 k-points) on 16 vCPUs, summing to 13 h.", "r²SCAN+rVV10 single point, with its SCF unconverged, 18 runs (spin-polarised): from 17 min (90 atoms, 2×2×2 k-mesh) to 76 min (90 atoms, 20 k-points) on 32 vCPUs, summing to 12 h.", "r²SCAN+rVV10 single point, 9 runs (spin-polarised): from 25 min (90 atoms, 12 k-points) to 4.1 h (90 atoms, 20 k-points) on 32 vCPUs, summing to 15 h.", "r²SCAN+rVV10 single point, unfinished (54 atoms, 48 k-points, spin-polarised): 7.5 h on 16 vCPUs (Intel Xeon).", "r²SCAN+rVV10 single point, out of memory, 3 runs (90 atoms, 16 k-points, spin-polarised): 1 s each on 32 vCPUs (Intel Xeon), summing to 3 s.", "Together these used 1209 vCPU-hours."]}}